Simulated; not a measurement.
{"reaction": "Si(CH3)3(N(CH3)2) + HCl → SiCl(CH3)2(N(CH3)2) + CH4", "what": "Protolysis in the gas: the Cl of HCl takes the place of CH3 on Si, and that leaves with its H.", "about": "One reaction of two uncharged molecules in the gas. The first is a precursor for atomic layer or chemical vapour deposition, a fragment of one or the product of its earlier exchanges, and the other a co-reactant, etchant, by-product or radical that it may meet. Such reactions run where doses overlap, and are only analogues of those on a surface. The reaction was listed by rule, so the same pair may react faster in another way, and its molecules may never have been made. Each is taken as a monomer, though some, such as BH3 and many of Al's, dimerise. Formulas show which atoms are joined, and no multiple bonds.", "method": {"program": "PySCF 2.15.1, in Gaussian basis sets with density fitting. Elements beyond Kr have scalar-relativistic core potentials, and lighter ones no relativity.", "search": "The learned potential OrbMol-v2 searched each molecule's shapes, conformers and spins. It sought the path from random guesses with the bonds half made, and by drawing the free molecules together, and followed each saddle down on both sides. Isomers of one complex are taken to interconvert freely.", "structures": "The lowest few forms of each molecule and the lowest path's saddles were relaxed in ωB97X-D3(BJ), in def2-TZVP with def2-SVP on C and H. So were that path's intermediates, and the reactants' complex and the deepest one where the potential binds them by over 34 kJ/mol, in one whole spin. That functional also gave the harmonic vibrations (by finite differences), the dipoles, the Mayer bond orders and the Hirshfeld charges, whose free atoms are spherical, spin-restricted Hartree–Fock ones.", "energies": "Single points on those structures in def2-TZVPD, with no counterpoise correction. ωB97M-V is the main method, and each molecule has the spin that is lowest in it. Open shells are unrestricted, and so is a singlet saddle, pair's complex or molecule with a partly filled d shell, where ωB97X-D3(BJ) finds that lower. Those states were tested for stability only in that functional, from which the others start. The d⁰ molecules of Cr, Ru and Os were tested too, unless a doubt says otherwise, but are taken as open shells only where all four functionals prefer that by 8 kJ/mol or more, since exact exchange favours it. Other singlet molecules are restricted and untested. r²SCAN has no exact exchange, and usually puts barriers too low. Spin–orbit coupling is left out, but for the levels of free O, OH and halogen atoms, which are from separate first-order PBE0 runs in our DFT code.", "CCSD(T)": "On restricted Hartree–Fock orbitals with a frozen core, in def2-TZVPP, plus MP2's change on going to def2-QZVPP. It isn't extrapolated to a complete basis. Transition metals' outer s and p shells, and the d shells of Ga to Br and In to I, are correlated in these valence bases with no counterpoise correction, which overbinds their saddles and complexes (by up to 26 kJ/mol, or 39%, in a few tests in MP2).", "thermal_terms": "Ideal gases at 1 bar, of rigid rotors with unscaled harmonic vibrations, each in one conformer. The entropy of modes under about 100 cm⁻¹ is damped by Grimme's formula. All the methods share these terms.", "rates": "Transition-state theory from the free reactants over each saddle, with Eckart's tunnelling. That is in series with their meeting, as hard spheres 5 Å across, and with the products' parting, by detailed balance with such a meeting (or for a single product, with its falling apart at kT/h). They're forward rates, in the limit of high pressure, with any complex in a steady state. An error of 10 kJ/mol changes one eightfold at 300 °C. The shared entropies' error can be tenfold too, and isn't in the spread."}, "known_errors": ["Against measurements on small molecules, ωB97M-V missed three of our five marks. Its reaction enthalpies are off by 7 kJ/mol on average (8%) in 27 cases with no transition metal, which passed, and by 20 (24%) in 14 with one, which missed. Its 16 rates of abstraction are off threefold on average, which passed. Its 12 other rates are off twentyfold, and their changes between like cases by 106%, which missed. The worst are its only two of transition metals: Ti(NMe2)4 with NH3 is ten million times too slow, for no known reason, and Fe(CO)4 with H2, which changes spin, 20,000 times too fast. Its 20 activation energies are off by 7 kJ/mol (42%), which missed. In that order CCSD(T), which lacks that Ti case, is off by 6%, 16%, elevenfold, eightfold and 21%. Four more cases have no calculated rate. Nearly all the rates are of silanes and germanes, and none is of Mo, W, Ru, Rh or Ir, nor of an exchange between centres, a silylation, an addition to an oxo or a transfer of O.", "In 47 random cases with a rate, most of them small, a separate search from other random starts gave one over ten times higher in 1 (2%), by 300,000 times, and over ten times lower in 2.", "DFT refines only the potential's lowest saddle for a stage, unless that fails. "], "molecules": {"Si(CH3)3(N(CH3)2)": {"spin": "singlet", "reacting_bonds": ["Si–C 1.87 Å, order 1.13"], "charges_e": ["Si +0.41"], "dipole_D": 0.31, "symmetry_number": 1}, "HCl": {"spin": "singlet", "reacting_bonds": ["H–Cl 1.28 Å, order 0.99"], "dipole_D": 1.26, "symmetry_number": 1}, "SiCl(CH3)2(N(CH3)2)": {"spin": "singlet", "reacting_bonds": ["Si–Cl 2.09 Å, order 1.10"], "charges_e": ["Si +0.40"], "dipole_D": 2.15, "symmetry_number": 1}, "CH4": {"spin": "singlet", "reacting_bonds": ["H–C 1.10 Å, order 1.00"], "dipole_D": 0.0, "symmetry_number": 12}}, "reaction_enthalpy_at_298_K_kJ_mol": {"ωB97M-V": -122.7, "PW6B95-D3(BJ)": -126.8, "PBE0-D3(BJ)": -122.1, "r²SCAN-D4": -126.2, "CCSD(T)": -120.7, "range": "6.1 kJ/mol, 5% of their mean size", "signs": "agree"}, "of_which_zero_point_kJ_mol": 9.3, "reaction_entropy_at_298_K_J_mol_K": -8.6, "ωB97M-V_reaction_free_energy_at_1_bar_kJ_mol": {"100 °C": -119.4, "200 °C": -118.2, "300 °C": -116.8, "400 °C": -115.3}, "paths": [{"whole_spin": "singlet", "tries": 240, "path": "The lowest found. A lower one may exist.", "stages": [{"imaginary_mode_cm-1": "357i", "enthalpy_over_the_free_reactants_at_298_K_kJ_mol": {"ωB97M-V": 120.9, "PW6B95-D3(BJ)": 116.0, "PBE0-D3(BJ)": 110.8, "r²SCAN-D4": 106.5, "CCSD(T)": 133.4, "range": "26.9 kJ/mol, 23% of their mean size", "signs": "agree"}, "of_which_zero_point_kJ_mol": 9.7, "entropy_at_298_K_J_mol_K": -161.9, "parting": ["Si–C 2.20 Å, order 0.55", "H–Cl 1.80 Å, order 0.35"], "forming": ["Si–Cl 2.95 Å, order 0.24", "H–C 1.23 Å, order 0.55"], "other_bonds_between_the_two": ["Si–H 1.91 Å, order 0.14"], "charge_on_the_first_reactants_atoms_e": 0.38, "structure_Å": "C 0.00 0.00 0.00; H 0.17 -0.47 -0.99; H -0.03 -0.81 0.75; H 0.86 0.64 0.23; N -1.24 0.76 0.03; C -2.39 -0.06 -0.27; H -3.32 0.53 -0.24; H -2.49 -0.88 0.47; H -2.32 -0.54 -1.27; Si -1.25 2.46 -0.25; C -2.94 3.10 0.14; H -3.42 2.47 0.90; H -3.58 3.13 -0.76; H -2.85 4.13 0.50; C 0.28 3.19 0.50; H 1.09 3.26 -0.24; H 0.06 4.21 0.82; H 0.61 2.58 1.35; C -1.01 2.22 -2.42; H -0.92 2.76 -3.38; H -0.09 1.63 -2.28; H -1.90 1.59 -2.48; Cl -1.17 5.11 -1.55; H -1.09 3.35 -1.93"}]}], "rates": {"°C": [100, 200, 300, 400], "log10_rate_constant_cm3_per_molecule_and_s": {"ωB97M-V": [-31.7, -28.0, -25.5, -23.8], "PW6B95-D3(BJ)": [-31.1, -27.4, -25.1, -23.4], "PBE0-D3(BJ)": [-30.3, -26.9, -24.6, -23.0], "r²SCAN-D4": [-29.7, -26.4, -24.2, -22.6], "CCSD(T)": [-33.5, -29.4, -26.7, -24.7], "range": [3.8, 3.0, 2.5, 2.1]}, "ωB97M-V_log10_chance_per_collision": [-22.4, -18.7, -16.2, -14.5], "ωB97M-V_limited_at_300_°C_by": "a saddle", "ωB97M-V_tunnelling_factor_at_the_highest_saddle": [1.1, 1.1, 1.0, 1.0]}, "run_times": ["search over shapes, conformers and spins, with the learned potential OrbMol-v2, 4 runs (2 to 22 atoms): 9 to 74 s each on 4 vCPUs (AMD EPYC, Intel Xeon).", "ωB97X-D3(BJ) relaxations and vibrations, and single points in four functionals, in PySCF, 2 runs (19 to 22 atoms): 660 to 908 s each on 8 vCPUs (AMD EPYC).", "ωB97X-D3(BJ) relaxations and vibrations, and single points in four functionals, in PySCF, 2 runs (2 to 5 atoms): 8 to 15 s each on 4 vCPUs (AMD EPYC).", "search for a reaction's path, with the learned potential OrbMol-v2, 2 runs (24 atoms): 743 to 796 s each on 16 vCPUs (AMD EPYC, Intel Xeon).", "ωB97X-D3(BJ) saddle search and vibrations, and single points in four functionals, in PySCF (24 atoms): 1,308 s on 8 vCPUs (Intel Xeon).", "CCSD(T) in a triple-zeta basis, and MP2 in that and a quadruple-zeta one, in PySCF, 2 runs (22 to 24 atoms): 2,165 to 4,532 s each on 32 vCPUs (AMD EPYC).", "CCSD(T) in a triple-zeta basis, and MP2 in that and a quadruple-zeta one, in PySCF, 2 runs (2 to 5 atoms): 4 to 7 s each on 4 vCPUs (AMD EPYC).", "CCSD(T) in a triple-zeta basis, and MP2 in that and a quadruple-zeta one, in PySCF (19 atoms): 3,277 s on 16 vCPUs (AMD EPYC)."]}